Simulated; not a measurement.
{"formula": "La3YCu2O8", "space_group": "P4mm", "property": "phonon spectrum", "method": {"name": "harmonic phonons by finite displacements in r²SCAN", "program": "Our DFT code for the forces and phonopy 4.13 for the interpolation, with our own scripts for the force constants and sums", "known_error": "In our tests of r²SCAN, 11 of 136 crystals with a measured structure had an imaginary mode, and in 7 crystals whose lowest mode was at 20i to 73i cm⁻¹, VASP's lay within 9 cm⁻¹ of it."}, "notes": ["The force constants are from frozen waves at 10 distinct wavevectors, on a superlattice that is at least 11 Å across.", "The k-mesh stands for a supercell 40 Å across, and not the 48 or more that we aim at in a metal, to keep within our limits on one calculation's memory and time. The softest waves were calculated again with more k-points.", "Its magnetic state has less symmetry than its space group, as has any distortion that comes with it, which can split modes, and where it makes two kinds of one named point, the softer is listed.", "The zone's boundary is listed only where a wave doubles the cell.", "The dispersion's lines are in the reciprocal axes of the conventional cell, and run from Γ up to the wave that doubles the primitive cell. A point with * is interpolated, which is least sure for the lowest branches, and can make a real mode imaginary. The moments make some equivalent directions unlike. Each line is only one of those, and its indices don't say which. Without the LO–TO splitting, its longitudinal modes may be too low at ζ = 0, and any interpolated point is less sure.", "A negative frequency is an imaginary one.", "The remaining notes are on the crystal's structure and ground state.", "r²SCAN can choose the wrong magnetic order, or give one to a crystal that really has none."], "caution": "Some of these results are doubtful; see the notes after them.", "structure": {"cell": {"a": 3.952, "c": 12.393}, "sites": [["La", "1a", 0, 0, 0], ["La", "1a", 0, 0, 0.3035], ["La", "1b", 0.5, 0.5, 0.5125], ["Y", "1b", 0.5, 0.5, 0.8048], ["Cu", "1a", 0, 0, 0.6671], ["Cu", "1b", 0.5, 0.5, 0.1518], ["O", "2c", 0.5, 0, 0.1515], ["O", "2c", 0.5, 0, 0.4078], ["O", "2c", 0.5, 0, 0.665], ["O", "2c", 0.5, 0, 0.8953]], "relaxed_in": "r²SCAN", "starting_structure": "a guess, made by putting other elements into another crystal's structure, and relaxing or resizing it with learned potentials"}, "values": {"has_imaginary_modes": true, "most_imaginary_frequency_cm-1": -59, "most_imaginary_at": "M", "highest_frequency_cm-1": 583, "optical_frequencies_at_gamma_cm-1": [54, 54, 84, 84, 122, 122, 122, 130, 132, 132, 138, 148, 148, 159, 213, 249, 249, 263, 282, 282, 300, 300, 303, 319, 319, 328, 328, 365, 412, 471, 471, 475, 475, 480, 480, 487, 487, 503, 534], "frequencies_at_zone_boundary_cm-1": {"M": [-59, 111, 111, 128, 132, 132, 136, 140, 150, 174, 175, 181, 195, 195, 203, 203, 233, 233, 258, 258, 266, 270, 270, 277, 283, 283, 283, 288, 300, 300, 324, 336, 358, 358, 379, 383, 493, 500, 561, 565, 572, 579], "A": [-59, 116, 116, 128, 128, 128, 136, 140, 150, 174, 175, 181, 196, 196, 201, 201, 240, 240, 250, 250, 266, 273, 273, 277, 282, 282, 282, 290, 300, 300, 324, 336, 357, 357, 379, 383, 493, 500, 562, 566, 571, 578], "Z": [27, 27, 38, 38, 74, 77, 97, 97, 110, 110, 138, 138, 138, 145, 147, 147, 188, 213, 224, 240, 283, 283, 297, 297, 317, 324, 324, 325, 325, 362, 385, 390, 471, 471, 475, 475, 480, 480, 487, 487, 521, 526], "X": [80, 91, 106, 107, 110, 122, 128, 134, 140, 142, 178, 181, 188, 189, 206, 211, 216, 217, 224, 234, 266, 283, 288, 288, 308, 315, 362, 364, 394, 396, 401, 404, 405, 414, 431, 436, 450, 461, 498, 504, 513, 522], "R": [98, 102, 106, 106, 107, 110, 120, 128, 141, 145, 178, 181, 190, 196, 199, 205, 221, 224, 225, 234, 266, 280, 281, 288, 308, 318, 363, 364, 394, 395, 401, 405, 405, 414, 430, 435, 450, 461, 499, 506, 512, 520]}, "dispersion_cm-1": {"(ζ, 0, 0)": {"ζ = 0": [0, 0, 0, 54, 54, 84, 84, 122, 122, 122, 130, 131, 131, 138, 148, 148, 159, 213, 249, 249, 263, 282, 282, 300, 300, 303, 319, 319, 328, 328, 365, 412, 471, 471, 475, 475, 480, 480, 487, 487, 503, 534], "ζ = 1/4*": [51, 86, 89, 96, 110, 114, 114, 130, 130, 139, 144, 151, 160, 165, 175, 181, 193, 201, 222, 243, 267, 284, 300, 303, 305, 317, 322, 356, 361, 369, 421, 432, 438, 448, 448, 455, 456, 459, 470, 472, 516, 525], "ζ = 1/2": [80, 91, 106, 107, 110, 122, 128, 134, 140, 142, 178, 181, 188, 189, 206, 211, 216, 217, 224, 234, 266, 283, 288, 288, 308, 315, 362, 364, 394, 396, 401, 404, 405, 414, 431, 436, 450, 461, 498, 504, 513, 522]}, "(ζ, ζ, 0)": {"ζ = 0": [0, 0, 0, 54, 54, 84, 84, 122, 122, 122, 130, 131, 131, 138, 148, 148, 159, 213, 249, 249, 263, 282, 282, 300, 300, 303, 319, 319, 328, 328, 365, 412, 471, 471, 475, 475, 480, 480, 487, 487, 503, 534], "ζ = 1/4": [67, 82, 85, 110, 115, 126, 128, 143, 149, 152, 153, 166, 166, 188, 195, 196, 209, 214, 222, 247, 252, 259, 263, 289, 290, 296, 316, 329, 353, 355, 365, 369, 396, 405, 407, 428, 503, 517, 520, 537, 545, 552], "ζ = 1/2": [-59, 111, 111, 128, 132, 132, 136, 140, 150, 174, 175, 181, 195, 195, 203, 203, 233, 233, 258, 258, 266, 270, 270, 277, 283, 283, 283, 288, 300, 300, 324, 336, 358, 358, 379, 383, 493, 500, 561, 565, 572, 579]}, "(0, 0, ζ)": {"ζ = 0": [0, 0, 0, 54, 54, 84, 84, 122, 122, 122, 130, 131, 131, 138, 148, 148, 159, 213, 249, 249, 263, 282, 282, 300, 300, 303, 319, 319, 328, 328, 365, 412, 471, 471, 475, 475, 480, 480, 487, 487, 503, 534], "ζ = 1/4*": [16, 16, 41, 47, 47, 90, 90, 104, 116, 116, 135, 135, 136, 142, 148, 148, 170, 218, 234, 244, 283, 283, 298, 298, 311, 316, 321, 321, 327, 327, 364, 410, 471, 471, 475, 475, 480, 480, 487, 487, 510, 534], "ζ = 1/2": [27, 27, 38, 38, 74, 77, 97, 97, 110, 110, 138, 138, 138, 145, 147, 147, 188, 213, 224, 240, 283, 283, 297, 297, 317, 324, 324, 325, 325, 362, 385, 390, 471, 471, 475, 475, 480, 480, 487, 487, 521, 526]}}, "density_of_states": {"bin_width_cm-1": 40, "percent_of_modes": [0, 3, 11, 13, 10, 10, 8, 9, 8, 8, 5, 4, 6, 5, 2], "percent_imaginary": 0.1}, "mean_frequency_cm-1": null, "zero_point_energy_meV_per_atom": null, "vibrational_entropy_J_per_K_mol_atoms": null, "isochoric_heat_capacity_J_per_K_mol_atoms": null}, "ground_state": {"method": "r²SCAN", "program": "our DFT code", "energy_above_hull_meV_per_atom": 17, "magnetic_order": "antiferromagnetic"}, "notes_on_the_results": {"notes": ["With so small a gap the electrons are smeared by 0.15 eV, as a metal's are, which can put some of them across it.", "The band gap in r²SCAN is too small for Born charges, so the LO–TO splitting is left out near Γ, and the top of each band of modes may be too low. So may the highest frequency, and any gap between the bands may be too wide or not be real.", "There are imaginary modes at 2 of the 10 wavevectors that were calculated. The lowest calculated mode is 59i cm⁻¹ at M. It has 100% of its kinetic energy on O, and moves the atoms mostly perpendicular to c. O moves furthest. So the crystal would distort at 0 K, unless zero-point motion prevents it. Heat can make such a structure stable, which harmonic phonons can't show.", "The sums over the modes don't count as values, since they need every mode to be real. With every imaginary mode taken as a real one of the same size, the sums over the zone give a mean frequency of 278 cm⁻¹, a zero-point energy of 51.7 meV per atom, and at 298 K an entropy of 23.4 and a heat capacity of 21.1 J/(K·mol of atoms).", "The forces are those of its calculated antiferromagnetic order at 0 K.", "The remaining notes are on the crystal's structure and ground state.", "Without a U, the gap in r²SCAN of a compound with moments on an open d shell can be several times too narrow."]}, "run_times": {"this_property": ["Our DFT code, r²SCAN single point, 178 runs (spin-polarised): from 87 s (28 atoms, 128 k-points) to 16 min (56 atoms, 192 k-points) on 16 vCPUs, summing to 13 h.", "Our DFT code, r²SCAN single point, 26 runs (56 atoms, 192 k-points, spin-polarised): 5.4 to 10 min each on 32 vCPUs (Intel Xeon), summing to 3.2 h.", "phonopy, phonon spectrum and thermal properties from given force constants (14 atoms): 2 s on 4 vCPUs (AMD EPYC).", "phonopy, phonon density of states from given force constants (14 atoms): 2 s on 4 vCPUs (AMD EPYC).", "phonopy, phonon dispersion from given force constants (14 atoms): 1 s on 4 vCPUs (AMD EPYC).", "Together these used 309 vCPU-hours."]}}